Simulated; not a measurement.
{"series": "Selective deposition: Ru(tmm)(CO)₃ [tricarbonyl(trimethylenemethane)ruthenium] on a layer of pyrrole on each surface", "what_changes": "the surface", "about": "These values are gathered from the members' own records, and the series may have further members that aren't given here. A pair of members is compared in the methods that have both. The methods disagree on it if two put it in opposite orders, each by more than any stated margin, and it's otherwise too close to tell if one is within that margin. Signs are counted likewise. A percentage is null where the mean size is within the margin. Agreement between methods doesn't show that they're right.", "quantities": [{"quantity": "the whole precursor's adsorption energy on the full layer, in eV", "methods_and_checks": ["Plane-wave PAW DFT on slabs in the DFT code. Learned potentials proposed the structures, r²SCAN+rVV10 converged them, and any other method is a single point on those. Energies have no zero-point terms. Each member has the fastest of its searched reactions, by transition-state theory at 250 °C and 10 Pa, so the sort can change along the series. A product can fall back until its by-product leaves, or until a further step uses it up, which is assumed to take a second. An H atom that splits off an arriving molecule on a metal is assumed not to return. The layer is one packing in a small periodic cell, on an ideal slab, and a missing molecule repeats in every cell. A real layer has a range of gaps, and boundaries and dirt, and can spread aside to make room. A co-reactant can also change it, as by hydrolysing a silane's remaining ligands. So these numbers don't say whether a real film grows. No barrier in a layer has been checked against a measurement. Forty cases on layers were searched again, from another seed and with twice the effort. In r²SCAN+rVV10, 76 bound states moved by 0.06 eV on average (5% of the binding), and three were lower by 0.2 to 0.9 eV. 126 reactions' tops moved by 0.15 eV (13% of their mean distance from the gas's level): 12 were lower by 0.2 to 1.3 eV, and 14 higher by 0.2 to 1.0. So the fastest rate at 250 °C moved over a hundredfold on 17 of 75 faces. Both searches share their potentials and their rules for sites, and can miss the same path. These are calculated steps on ideal slabs, and no forecast of whether or where a film grows, even where the methods agree. A rule that we built on such steps called 22 of 50 published cases of selective deposition rightly (44%), where always saying “no selectivity” gets 25."], "members": [{"member": "bare TiN(100)", "r²SCAN+rVV10": -1.04, "rev-vdW-DF2": -0.8, "optB88-vdW": -1.1}]}, {"quantity": "the whole precursor's adsorption energy on the layer with one molecule missing, in eV", "methods_and_checks": ["Plane-wave PAW DFT on slabs in the DFT code. Learned potentials proposed the structures, r²SCAN+rVV10 converged them, and any other method is a single point on those. Energies have no zero-point terms. Each member has the fastest of its searched reactions, by transition-state theory at 250 °C and 10 Pa, so the sort can change along the series. A product can fall back until its by-product leaves, or until a further step uses it up, which is assumed to take a second. An H atom that splits off an arriving molecule on a metal is assumed not to return. The layer is one packing in a small periodic cell, on an ideal slab, and a missing molecule repeats in every cell. A real layer has a range of gaps, and boundaries and dirt, and can spread aside to make room. A co-reactant can also change it, as by hydrolysing a silane's remaining ligands. So these numbers don't say whether a real film grows. No barrier in a layer has been checked against a measurement. Forty cases on layers were searched again, from another seed and with twice the effort. In r²SCAN+rVV10, 76 bound states moved by 0.06 eV on average (5% of the binding), and three were lower by 0.2 to 0.9 eV. 126 reactions' tops moved by 0.15 eV (13% of their mean distance from the gas's level): 12 were lower by 0.2 to 1.3 eV, and 14 higher by 0.2 to 1.0. So the fastest rate at 250 °C moved over a hundredfold on 17 of 75 faces. Both searches share their potentials and their rules for sites, and can miss the same path. These are calculated steps on ideal slabs, and no forecast of whether or where a film grows, even where the methods agree. A rule that we built on such steps called 22 of 50 published cases of selective deposition rightly (44%), where always saying “no selectivity” gets 25."], "members": [{"member": "bare TiN(100)", "r²SCAN+rVV10": -1.18, "rev-vdW-DF2": -0.85, "optB88-vdW": -1.19}]}, {"quantity": "the energy of the fastest reaction's top on the layer with one molecule missing, from the reactants, in eV", "methods_and_checks": ["Plane-wave PAW DFT on slabs in the DFT code. Learned potentials proposed the structures, r²SCAN+rVV10 converged them, and any other method is a single point on those. Energies have no zero-point terms. Each member has the fastest of its searched reactions, by transition-state theory at 250 °C and 10 Pa, so the sort can change along the series. A product can fall back until its by-product leaves, or until a further step uses it up, which is assumed to take a second. An H atom that splits off an arriving molecule on a metal is assumed not to return. The layer is one packing in a small periodic cell, on an ideal slab, and a missing molecule repeats in every cell. A real layer has a range of gaps, and boundaries and dirt, and can spread aside to make room. A co-reactant can also change it, as by hydrolysing a silane's remaining ligands. So these numbers don't say whether a real film grows. No barrier in a layer has been checked against a measurement. Forty cases on layers were searched again, from another seed and with twice the effort. In r²SCAN+rVV10, 76 bound states moved by 0.06 eV on average (5% of the binding), and three were lower by 0.2 to 0.9 eV. 126 reactions' tops moved by 0.15 eV (13% of their mean distance from the gas's level): 12 were lower by 0.2 to 1.3 eV, and 14 higher by 0.2 to 1.0. So the fastest rate at 250 °C moved over a hundredfold on 17 of 75 faces. Both searches share their potentials and their rules for sites, and can miss the same path. These are calculated steps on ideal slabs, and no forecast of whether or where a film grows, even where the methods agree. A rule that we built on such steps called 22 of 50 published cases of selective deposition rightly (44%), where always saying “no selectivity” gets 25."], "members": [{"member": "bare TiN(100)", "note": "[C₄H₄N]* + Ru(tmm)(CO)₃ → [C₄H₄N]Ru(tmm)(CO)₂* + CO, where the inhibitor's group is in square brackets.", "r²SCAN+rVV10": 0.49, "rev-vdW-DF2": 0.83, "optB88-vdW": 0.45}]}]}